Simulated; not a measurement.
{"reaction": "Pt(OH)3F3 + H2O → Pt(OH)4F2 + HF", "what": "Protolysis in the gas: the OH of H2O takes the place of F on Pt, and that leaves with its H.", "about": "One reaction of two uncharged molecules in the gas. The first is a precursor for atomic layer or chemical vapour deposition, a fragment of one or the product of its earlier exchanges, and the other a co-reactant, etchant, by-product or radical that it may meet. Such reactions run where doses overlap, and are only analogues of those on a surface. The reaction was listed by rule, so the same pair may react faster in another way, and its molecules may never have been made. Each is taken as a monomer, though some, such as BH3 and many of Al's, dimerise. Formulas show which atoms are joined, and no multiple bonds.", "method": {"program": "PySCF 2.15.1, in Gaussian basis sets with density fitting. Elements beyond Kr have scalar-relativistic core potentials, and lighter ones no relativity.", "search": "The learned potential OrbMol-v2 searched each molecule's shapes, conformers and spins. It sought the path from random guesses with the bonds half made, and by drawing the free molecules together, and followed each saddle down on both sides. Isomers of one complex are taken to interconvert freely.", "structures": "The lowest few forms of each molecule and the lowest path's saddles were relaxed in ωB97X-D3(BJ), in def2-TZVP with def2-SVP on C and H. So were that path's intermediates, and the reactants' complex and the deepest one where the potential binds them by over 34 kJ/mol, in one whole spin. That functional also gave the harmonic vibrations (by finite differences), the dipoles, the Mayer bond orders and the Hirshfeld charges, whose free atoms are spherical, spin-restricted Hartree–Fock ones.", "energies": "Single points on those structures in def2-TZVPD, with no counterpoise correction. ωB97M-V is the main method, and each molecule has the spin that is lowest in it. Open shells are unrestricted, and so is a singlet saddle, pair's complex or molecule with a partly filled d shell, where ωB97X-D3(BJ) finds that lower. Those states were tested for stability only in that functional, from which the others start. The d⁰ molecules of Cr, Ru and Os were tested too, unless a doubt says otherwise, but are taken as open shells only where all four functionals prefer that by 8 kJ/mol or more, since exact exchange favours it. Other singlet molecules are restricted and untested. r²SCAN has no exact exchange, and usually puts barriers too low. Spin–orbit coupling is left out, but for the levels of free O, OH and halogen atoms, which are from separate first-order PBE0 runs in our DFT code.", "CCSD(T)": "On restricted Hartree–Fock orbitals with a frozen core, in def2-TZVPP, plus MP2's change on going to def2-QZVPP. It isn't extrapolated to a complete basis. Transition metals' outer s and p shells, and the d shells of Ga to Br and In to I, are correlated in these valence bases with no counterpoise correction, which overbinds their saddles and complexes (by up to 26 kJ/mol, or 39%, in a few tests in MP2).", "thermal_terms": "Ideal gases at 1 bar, of rigid rotors with unscaled harmonic vibrations, each in one conformer. The entropy of modes under about 100 cm⁻¹ is damped by Grimme's formula. All the methods share these terms.", "rates": "Transition-state theory from the free reactants over each saddle, with Eckart's tunnelling. That is in series with their meeting, as hard spheres 5 Å across, and with the products' parting, by detailed balance with such a meeting (or for a single product, with its falling apart at kT/h). They're forward rates, in the limit of high pressure, with any complex in a steady state. An error of 10 kJ/mol changes one eightfold at 300 °C. The shared entropies' error can be tenfold too, and isn't in the spread."}, "known_errors": ["Against measurements on small molecules, ωB97M-V missed three of our five marks. Its reaction enthalpies are off by 7 kJ/mol on average (8%) in 27 cases with no transition metal, which passed, and by 20 (24%) in 14 with one, which missed. Its 16 rates of abstraction are off threefold on average, which passed. Its 12 other rates are off twentyfold, and their changes between like cases by 106%, which missed. The worst are its only two of transition metals: Ti(NMe2)4 with NH3 is ten million times too slow, for no known reason, and Fe(CO)4 with H2, which changes spin, 20,000 times too fast. Its 20 activation energies are off by 7 kJ/mol (42%), which missed. In that order CCSD(T), which lacks that Ti case, is off by 6%, 16%, elevenfold, eightfold and 21%. Four more cases have no calculated rate. Nearly all the rates are of silanes and germanes, and none is of Mo, W, Ru, Rh or Ir, nor of an exchange between centres, a silylation, an addition to an oxo or a transfer of O.", "In 47 random cases with a rate, most of them small, a separate search from other random starts gave one over ten times higher in 1 (2%), by 300,000 times, and over ten times lower in 2.", "DFT refines only the potential's lowest saddle for a stage, unless that fails. "], "molecules": {"Pt(OH)3F3": {"spin": "triplet", "other_spins_over_it_kJ_mol": {"singlet, as one determinant that mixes spins (⟨S²⟩ is 1.00 in ωB97M-V), so the pure spin's gap can be twice this": {"ωB97M-V": 8.9, "PBE0-D3(BJ)": -8.0, "r²SCAN-D4": -28.7}}, "reacting_bonds": ["Pt–F 1.87 Å, order 0.81"], "charges_e": ["Pt +0.84"], "dipole_D": 3.43, "symmetry_number": 1}, "H2O": {"spin": "singlet", "reacting_bonds": ["H–O 0.96 Å, order 1.00"], "dipole_D": 2.05, "symmetry_number": 2}, "Pt(OH)4F2": {"spin": "triplet", "other_spins_over_it_kJ_mol": {"singlet, as one determinant that mixes spins (⟨S²⟩ is 1.00 in ωB97M-V), so the pure spin's gap can be twice this": {"ωB97M-V": 26.7, "PW6B95-D3(BJ)": 14.1, "PBE0-D3(BJ)": 8.4, "r²SCAN-D4": -15.3}}, "reacting_bonds": ["Pt–O 2.00 Å, order 0.62"], "charges_e": ["Pt +0.83"], "dipole_D": 1.27, "symmetry_number": 2}, "HF": {"spin": "singlet", "reacting_bonds": ["H–F 0.93 Å, order 0.97"], "dipole_D": 1.9, "symmetry_number": 1}}, "reaction_enthalpy_at_298_K_kJ_mol": {"ωB97M-V": -29.0, "PW6B95-D3(BJ)": -30.0, "PBE0-D3(BJ)": -32.2, "r²SCAN-D4": -29.7, "CCSD(T)": -38.7, "range": "9.7 kJ/mol, 30% of their mean size", "signs": "agree"}, "of_which_zero_point_kJ_mol": 0.5, "reaction_entropy_at_298_K_J_mol_K": -16.9, "ωB97M-V_reaction_free_energy_at_1_bar_kJ_mol": {"100 °C": -22.7, "200 °C": -21.2, "300 °C": -19.7, "400 °C": -18.3}, "paths": [{"whole_spin": "triplet", "tries": 396, "path": "The lowest found. A lower one may exist.", "stages": [{"saddle_between": "the reactants' complex and the products' complex, by descents in DFT", "imaginary_mode_cm-1": "131i", "enthalpy_over_the_free_reactants_at_298_K_kJ_mol": {"ωB97M-V": 37.2, "PW6B95-D3(BJ)": 46.9, "PBE0-D3(BJ)": 45.0, "r²SCAN-D4": 53.2, "CCSD(T)": 30.8, "range": "22.4 kJ/mol, 53% of their mean size", "signs": "agree"}, "of_which_zero_point_kJ_mol": -1.3, "entropy_at_298_K_J_mol_K": -117.8, "parting": ["Pt–F 3.19 Å, order 0.09", "H–O 1.85 Å, order 0.03"], "forming": ["Pt–O 2.75 Å, order 0.15", "H–F 0.94 Å, order 0.93"], "charge_on_the_first_reactants_atoms_e": -0.22, "spin_on_them": 1.02, "structure_Å": "Pt 0.00 0.00 0.00; F -1.12 0.70 1.38; F 0.68 -1.07 2.93; F 1.13 -0.68 -1.43; O -0.78 -1.70 0.22; H -1.46 -1.61 0.91; O 1.21 1.43 0.26; H 0.82 2.02 0.93; O -1.10 0.73 -1.31; H -0.66 0.46 -2.14; O 2.39 -1.09 0.82; H 1.44 -1.22 2.41; H 2.34 -1.09 -0.17"}], "lowest_complexes_found": [{"what": "the products' complex", "enthalpy_over_the_free_reactants_at_298_K_kJ_mol": {"ωB97M-V": -79.3, "PW6B95-D3(BJ)": -77.6, "PBE0-D3(BJ)": -84.5, "r²SCAN-D4": -85.7, "range": "8.1 kJ/mol, 10% of their mean size", "signs": "agree"}, "entropy_at_298_K_J_mol_K": -148.3, "parting": ["Pt–F 3.45 Å, order 0.04", "H–O 3.11 Å, order 0.00"], "forming": ["Pt–O 1.98 Å, order 0.68", "H–F 0.96 Å, order 0.85"], "other_bonds_between_the_two": ["O–O 3.82 Å, order 0.13", "O–O 2.17 Å, order 0.35"], "charge_on_the_first_reactants_atoms_e": -0.13, "spin_on_them": 1.5}, {"what": "the reactants' complex", "enthalpy_over_the_free_reactants_at_298_K_kJ_mol": {"ωB97M-V": -50.2, "PW6B95-D3(BJ)": -45.9, "PBE0-D3(BJ)": -49.9, "r²SCAN-D4": -50.8, "range": "4.9 kJ/mol, 10% of their mean size", "signs": "agree"}, "entropy_at_298_K_J_mol_K": -137.4, "parting": ["Pt–F 1.95 Å, order 0.63", "H–O 0.98 Å, order 0.95"], "forming": ["Pt–O 3.43 Å, order 0.05", "H–F 1.86 Å, order 0.04"], "other_bonds_between_the_two": ["H–O 1.60 Å, order 0.18"], "charge_on_the_first_reactants_atoms_e": -0.1, "spin_on_them": 2.0}]}], "rates": {"°C": [100, 200, 300, 400], "log10_rate_constant_cm3_per_molecule_and_s": {"ωB97M-V": [-17.9, -16.7, -15.9, -15.3], "PW6B95-D3(BJ)": [-19.2, -17.8, -16.8, -16.1], "PBE0-D3(BJ)": [-19.0, -17.6, -16.6, -15.9], "r²SCAN-D4": [-20.1, -18.5, -17.3, -16.5], "CCSD(T)": [-17.0, -16.0, -15.3, -14.8], "range": [3.1, 2.5, 2.0, 1.7]}, "ωB97M-V_log10_chance_per_collision": [-8.6, -7.5, -6.7, -6.2], "ωB97M-V_limited_at_300_°C_by": "a saddle", "ωB97M-V_tunnelling_factor_at_the_highest_saddle": [1.0, 1.0, 1.0, 1.0]}, "doubts": ["An open 5d shell has strong spin–orbit coupling, which is left out, and can move these energies by tens of kJ/mol.", "Some of these results are doubtful; see the notes after them."], "notes_on_the_results": {"doubts": ["CCSD(T) is unsure for Pt(OH)3F3, whose T1 diagnostic is 0.088.", "Pt(OH)3F3 is lower as a singlet in PBE0-D3(BJ) (8 kJ/mol) and r²SCAN-D4 (29 kJ/mol), but every method's values are for the triplet.", "CCSD(T) is unsure for Pt(OH)4F2, whose T1 diagnostic is 0.091.", "Pt(OH)4F2 is lower as a singlet in r²SCAN-D4 (15 kJ/mol), but every method's values are for the triplet."]}, "run_times": ["search over shapes, conformers and spins, with the learned potential OrbMol-v2, 4 runs (2 to 11 atoms): 12 to 120 s each on 4 vCPUs (AMD EPYC, Intel Xeon).", "ωB97X-D3(BJ) relaxations and vibrations, and single points in four functionals, in PySCF, 2 runs (10 to 11 atoms): 6,231 to 8,782 s each on 16 vCPUs (AMD EPYC).", "ωB97X-D3(BJ) relaxations and vibrations, and single points in four functionals, in PySCF, 2 runs (2 to 3 atoms): 10 to 18 s each on 4 vCPUs (AMD EPYC).", "search for a reaction's path, with the learned potential OrbMol-v2, 2 runs (13 atoms): 292 to 697 s each on 16 vCPUs (AMD EPYC, Intel Xeon).", "ωB97X-D3(BJ) saddle search and vibrations, and single points in four functionals, in PySCF, 2 runs (13 atoms): 3,606 to 4,200 s each on 8 vCPUs (AMD EPYC).", "ωB97X-D3(BJ) relaxation of a complex, its vibrations, and single points in four functionals, in PySCF, 3 runs (13 atoms): 2,177 to 4,107 s each on 8 vCPUs (AMD EPYC).", "CCSD(T) in PySCF, with no result as it passed its time limit: 24,004 s on 32 vCPUs (AMD EPYC).", "CCSD(T) in a triple-zeta basis, and MP2 in that and a quadruple-zeta one, in PySCF (13 atoms): 19,947 s on 60 vCPUs (Intel Xeon).", "CCSD(T) in a triple-zeta basis, and MP2 in that and a quadruple-zeta one, in PySCF, 2 runs (10 to 11 atoms): 13,545 to 16,772 s each on 32 vCPUs (AMD EPYC).", "CCSD(T) in a triple-zeta basis, and MP2 in that and a quadruple-zeta one, in PySCF, 2 runs (2 to 3 atoms): 4 to 5 s each on 4 vCPUs (AMD EPYC)."]}